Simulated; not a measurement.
{"property": "segregation of a dopant, solute or vacancy to a planar fault", "host": "GaN", "host_structure": "wurtzite", "fault": "inversion domain boundary of the type IDB* on (1 0 -1 0)", "guest": "Sb on a site of N, neutral", "series": ["Guests on sites of N at the inversion domain boundary of the type IDB* on (1 0 -1 0) in wurtzite GaN"], "definition": "A segregation energy is that of the cell with the guest at a site, less that with it at the reference, 7.4 Å from the fault's middle. A negative one means that the fault binds the guest. The two elements change places across the boundary, and one side is shifted by c/2, so that as built no like atoms bond. The record is for this charge alone, which needn't be the stable one.", "method": "r²SCAN, with plane waves and PAW, in a fixed periodic cell of 288 sites, in which the faults lie 17 Å apart and the guest 9.6 Å from its images. The learned potential PET-MAD, which knows no charge, relaxed 24 starts, with the guest or its neighbours pushed off each site. r²SCAN relaxed every atom, from each ideal site, shaken and without symmetry. The plane waves faded out smoothly about a cutoff of 510 eV, with Gaussian smearing of 0.01 eV, and energies are taken to zero width. The k-mesh was 2×2×1, shifted off Γ. The DFT code's search for lower electronic states ran on each final structure, and included magnetic ones. HSE06 and PBEsol repeated the main sites as single points on r²SCAN's structures, at 480 and 480 eV. The structures were scaled by 1.000 for PBEsol, which brings the pure host to that functional's own volume. There is no spin–orbit coupling, and no vibration or temperature. Neighbours are listed out to 2.37 Å, or to 1.22 times the nearest one's distance if that is more.", "known_errors": "No segregation energy has been checked against a measurement. Wider or longer cells moved ten guests' energies by 0.003 eV (3%) on average, and at most by 0.019. A search with about three times the starts, and harder shakes, changed one of 32 cases drawn at random by over 0.01 eV: an interstitial H, by 0.08. None of those guests had a lone pair.", "segregation_energy_on_the_site_nearest_the_fault's_middle_eV": {"r2SCAN": 0.181, "HSE06": 0.224, "PBEsol": 0.149}, "agreement": "The methods agree on the sign. They span 0.075, or 41% of their mean size.", "lowest_site_near_the_fault": {"height_ang": -3.7, "segregation_energy_eV": {"r2SCAN": -0.043, "HSE06": -0.044, "PBEsol": -0.041}}, "sites": [{"height_ang": -0.97, "segregation_energy_eV": {"r2SCAN": 0.181, "HSE06": 0.224, "PBEsol": 0.149}, "r2SCAN": {"without_the_guest": {"neighbours_ang": "2 Ga at 1.925, 1 Ga at 1.948, 1 Ga at 1.982", "bader_charge_e": -1.68}, "neighbours_ang": "2 Ga at 2.353, 1 Ga at 2.370, 1 Ga at 2.462", "move_off_the_site_ang": 0.26, "bader_charge_e": -0.76, "gap_on_a_mesh_that_misses_the_band_edges_eV": 2.47}}, {"height_ang": -1.87, "segregation_energy_eV": {"r2SCAN": 0.09, "HSE06": 0.106, "PBEsol": 0.104}, "r2SCAN": {"without_the_guest": {"neighbours_ang": "2 Ga at 1.928, 1 Ga at 1.945, 1 Ga at 1.953", "bader_charge_e": -1.67}, "neighbours_ang": "2 Ga at 2.352, 1 Ga at 2.375, 1 Ga at 2.393", "move_off_the_site_ang": 0.12, "bader_charge_e": -0.67, "gap_on_a_mesh_that_misses_the_band_edges_eV": 2.59}}, {"height_ang": -3.7, "segregation_energy_eV": {"r2SCAN": -0.043, "HSE06": -0.044, "PBEsol": -0.041}, "r2SCAN": {"without_the_guest": {"neighbours_ang": "2 Ga at 1.944, 1 Ga at 1.950, 1 Ga at 1.955", "bader_charge_e": -1.67}, "neighbours_ang": "2 Ga at 2.367, 1 Ga at 2.382, 1 Ga at 2.387", "move_off_the_site_ang": 0.07, "bader_charge_e": -0.71, "gap_on_a_mesh_that_misses_the_band_edges_eV": 2.49}}, {"height_ang": -4.62, "segregation_energy_eV": {"r2SCAN": 0.0}, "r2SCAN": {"without_the_guest": {"neighbours_ang": "3 Ga at 1.945, 1 Ga at 1.955", "bader_charge_e": -1.67}, "neighbours_ang": "2 Ga at 2.365, 1 Ga at 2.376, 1 Ga at 2.381", "move_off_the_site_ang": 0.08, "bader_charge_e": -0.7, "gap_on_a_mesh_that_misses_the_band_edges_eV": 2.54}}, {"height_ang": -6.46, "segregation_energy_eV": {"r2SCAN": -0.003}, "r2SCAN": {"without_the_guest": {"neighbours_ang": "3 Ga at 1.946, 1 Ga at 1.953", "bader_charge_e": -1.67}, "neighbours_ang": "2 Ga at 2.366, 1 Ga at 2.375, 1 Ga at 2.382", "move_off_the_site_ang": 0.07, "bader_charge_e": -0.7, "gap_on_a_mesh_that_misses_the_band_edges_eV": 2.52}}, {"height_ang": -7.37, "role": "the reference", "stands_at_eV": 0.0, "r2SCAN": {"without_the_guest": {"neighbours_ang": "3 Ga at 1.945, 1 Ga at 1.954", "bader_charge_e": -1.67}, "neighbours_ang": "2 Ga at 2.366, 1 Ga at 2.375, 1 Ga at 2.382", "move_off_the_site_ang": 0.07, "bader_charge_e": -0.7, "gap_on_a_mesh_that_misses_the_band_edges_eV": 2.52}}], "relaxation_volume_at_the_reference_from_the_cell's_pressure_r2SCAN_ang3": 24.5, "clean_fault_r2SCAN": {"energy_mJ_per_m2": 323, "expansion_along_the_normal_ang": 0.044, "volume_for_each_site_ang3": 11.41}, "perfect_crystal_r2SCAN": {"space_group": "P6_3mc (186)", "unstrained_cell_to_which_the_indices_refer": {"a_ang": 3.184, "b_ang": 3.184, "c_ang": 5.184, "alpha": 90.0, "beta": 90.0, "gamma": 120.0}, "bulk_modulus_at_fixed_shape_and_sites_GPa": 197, "unstrained_gap_eV": 2.37}, "structures_r2SCAN": {"about": "The atoms are those nearest the guest, in Å from it, with z along the fault's normal.", "cell_ang": [[9.551, 0.0, 0.0], [0.0, 10.369, 0.0], [0.0, 0.0, 33.174]], "at_a_height_of_-0.97_ang": ["Sb 0.000 0.000 0.000", "Ga -1.930 -0.559 -1.224", "Ga 1.930 -0.559 -1.224", "Ga 0.000 0.492 2.318", "Ga 0.000 2.462 -0.036", "Ga 0.000 -2.914 -0.151", "N 0.000 2.443 1.968", "N -1.677 -2.486 -1.107", "N 1.677 -2.486 -1.107", "N 3.257 0.243 -0.103", "N -3.257 0.243 -0.103", "N -1.655 -0.282 2.907", "N 1.655 -0.282 2.907", "N -1.655 0.217 -2.967", "N 1.655 0.217 -2.967", "N 0.000 -2.886 1.833", "N -1.617 2.909 -1.015", "N 1.617 2.909 -1.015"], "at_the_reference": ["Sb 0.000 0.000 0.000", "Ga 1.885 -0.842 1.155", "Ga -1.885 -0.842 1.155", "Ga -0.001 -0.844 -2.220", "Ga 0.000 2.382 0.028", "Ga 0.000 -3.231 0.026", "N 3.255 -0.057 0.034", "N -3.256 -0.057 0.034", "N -0.001 2.668 -1.901", "N 1.656 2.672 1.000", "N -1.657 2.672 0.999", "N 1.647 -0.063 -2.878", "N -1.648 -0.064 -2.878", "N 1.659 -0.060 2.916", "N -0.001 -2.763 -1.905", "N -1.659 -0.060 2.916", "N 1.653 -2.763 1.003", "N -1.654 -2.763 1.003"]}, "run_times": ["r²SCAN relaxation of the perfect crystal, in the DFT code (4 atoms): 12 s on 8 vCPUs (AMD EPYC).", "a search of a boundary's structures on the learned potential PET-MAD (48 atoms): 48 s on 16 vCPUs (AMD EPYC).", "r²SCAN relaxation of a fault, with single points of it and of the perfect crystal, in the DFT code (48 atoms): 442 s on 16 vCPUs (AMD EPYC).", "a search of a guest's sites and forms on the learned potential PET-MAD (288 atoms): 366 s on 16 vCPUs (AMD EPYC).", "r²SCAN runs of the wide cell without a guest, in the DFT code, 2 runs (288 atoms): 20 to 311 s each on 16 vCPUs (AMD EPYC).", "r²SCAN relaxation and single point of a guest at one site, in the DFT code, 6 runs (288 atoms): 745 to 1,757 s each on 16 vCPUs (AMD EPYC, Intel Xeon).", "HSE06 single points on r²SCAN's structures, in the DFT code (288 atoms): 4,048 s on 32 vCPUs (AMD EPYC).", "PBEsol search for the perfect crystal's volume, in the DFT code (4 atoms): 4 s on 8 vCPUs (AMD EPYC).", "PBEsol single points on r²SCAN's structures, in the DFT code, 4 runs (288 atoms): 353 to 506 s each on 16 vCPUs (Intel Xeon, Intel Xeon 6975P-C)."]}